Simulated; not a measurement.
{"formula": "Rb3K2CuAs2", "space_group": "R-3m", "property": "effective masses", "method": {"name": "r²SCAN+rVV10 without spin–orbit coupling or phonons, as the bare bands' conductivity masses, averaged over each edge's carriers at 300 K", "program": "The DFT code and BoltzTraP2 26.3.1", "known_error": "In our tests against HSE06 with spin–orbit coupling, r²SCAN's mean masses were 8% off for the electrons of 12 semiconductors and 13% off for the holes of nine, which were mostly too light."}, "notes": ["A carrier's mass is the harmonic mean over directions.", "The distance to the next band is the least at one k-point, among the states within 0.1 eV of the edge.", "Spin–orbit coupling splits a degenerate valence top, and can make the holes' density-of-states mass lighter.", "Coordinates of k are in the reciprocal axes of the conventional cell.", "The remaining notes are on the crystal's structure and ground state.", "The gap in r²SCAN+rVV10 is typically 20 to 30% too narrow, by our tests."], "values": {"electron_mass_mₑ": 0.24, "electron_masses_by_direction_mₑ": {"in the ab plane": 0.25, "along c": 0.22}, "electron_density_of_states_mass_mₑ": 0.23, "effective_density_of_conduction_states_at_300_K_per_cm3": 2.8e+18, "conduction_bottom_at": "Γ", "distance_to_the_next_conduction_band_eV": 1.39, "hole_mass_mₑ": 2.5, "hole_masses_by_direction_mₑ": {"in the ab plane": 3.2, "along c": 1.8}, "hole_density_of_states_mass_mₑ": 8.1, "effective_density_of_valence_states_at_300_K_per_cm3": 5.8e+20, "valence_top_at": "zone-boundary point k = (0, 0, 1.5)", "distance_to_the_next_valence_band_eV": 0.0}, "structure": {"cell": {"a": 5.779, "c": 26.413}, "sites": [["Rb", "3a", 0, 0, 0], ["Rb", "6c", 0, 0, 0.1389], ["K", "6c", 0, 0, 0.2842], ["Cu", "3b", 0, 0, 0.5], ["As", "6c", 0, 0, 0.4125]], "relaxed_in": "r²SCAN+rVV10", "starting_structure": "a guess, made by putting other elements into another crystal's structure, and relaxing or resizing it with learned potentials"}, "ground_state": {"method": "r²SCAN+rVV10", "program": "dft", "energy_above_hull_meV_per_atom": 0, "magnetic_order": "none"}, "notes_on_the_results": {"notes": ["Two bands meet at the valence top, to within 5 meV."]}, "run_times": {"this_property": ["r²SCAN+rVV10 single point with band energies, 2 runs (8 atoms, 32 k-points): 7 s (bands at 28 k-points) and 8 s (bands at 55 k-points) on 4 vCPUs.", "r²SCAN+rVV10 single point with band energies, 4 runs (8 atoms, 32 k-points): from 4 s (bands at 176 k-points) to 7 s (bands at 257 k-points) on 16 vCPUs, summing to 23 s.", "BoltzTraP2, band interpolation and Boltzmann transport (8 atoms, 3 bands, 480 irreducible k-points): 10 s on 4 vCPUs (Intel Xeon).", "Together these used 7.8 vCPU-minutes."]}}